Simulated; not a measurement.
{"material": "P4₂/mmc PtS(101) on I4/mmm Ca₄P₂O(001)", "family": "junctions of semiconductors and insulators", "design": {"substrate": "Ca4P2O", "film": "PtS", "fit": 1}, "method": "One abrupt interface between two stoichiometric slabs in vacuum, at 0 K, with the film strained to the substrate. Indices are on the axes of each space group's standard setting. Each crystal was relaxed beforehand in r²SCAN+rVV10 in VASP. The learned potential PET-MAD ranked its faces and endings, and with D3 chose the arrangement, and but for magnetic metals and some other magnets set the film's thinning and inner displacements and each slab's far face, which DFT holds as they are. r²SCAN+rVV10 in our DFT code (PAW, 480 eV, dipole correction) relaxed up to 6 Å on each side of the interface, and the same atoms of each slab alone, for up to three pairs of endings. The values are those of the pair with the highest work of separation less the cost of its two cuts, which is the potential's less what the bare slabs gain in DFT. Band edges are those of the unstrained bulk crystals in HSE06, plus any spin–orbit shift from r²SCAN in VASP, lined up by the atoms' potentials in each slab's middle, and followed to the interface along any field there.", "check_against_measurements": {"summary": "The valence offsets were compared with published measurements on 103 pairs, whatever face was measured, and the conduction offsets on 40, many of them derived from measured gaps. They were 0.91 and 0.93 eV off (root mean square). Half of the valence offsets were within 0.38 eV, but 19 missed by over 1 eV, and the worst by 3.9 eV. Sorted afterwards, those with a face that is said to be made neutral by a partly filled plane, or with a warning of a field, did no better than predicting no change, and those with a gap of over 6 eV were about 1.2 eV off. The work and the dipole are unchecked. About a fifth of the library was added after this comparison: most of its magnets, ordered alloys and semimetals, every crystal of over 24 atoms, and those with Pr, Nd or a noble gas.", "properties": {"valence offset": {"bar": "missed, with a mean error in a change of 0.92 eV, against a bar of 0.35 and 1.76 for predicting no change", "least_change_taken_as_resolved": "0.95 eV"}, "conduction offset": {"bar": "missed, with a mean error in a change of 0.70 eV, against a bar of 0.35 and 1.42 for predicting no change", "least_change_taken_as_resolved": "0.95 eV"}}}, "known_limit": "Our DFT code often warns that a k-mesh, which is shifted off Γ, lacks the crystal's symmetry. For 107 bulk crystals with that warning, the HSE06 gaps were within 0.1 eV of VASP's. Its effect on the slabs is untested.", "warnings": ["Nothing tests how far the two crystals would react in time, or whether this interface could be grown. Other faces, endings or oxygen contents can give very different values."], "caution": "Some of these results are doubtful; see the notes after them.", "substrate": {"formula": "Ca4P2O", "space_group": "I4/mmm", "lattice_lengths_A": [4.483, 4.483, 15.008], "face": "(001)", "cells_in_the_ending": 1, "outer_planes_before_relaxing": "Ca, P at 0.6 Å, Ca₂O at 2.6 Å", "on_the_relaxed_bare_face": "each element's outermost atom lies at a depth of 0.0 Å for Ca, 0.4 Å for P and 2.4 Å for O", "hse06_gap_eV": 2.04, "r2scan_rvv10_gap_without_spin_orbit_coupling_eV": 1.58, "spin_orbit_coupling_included": false, "bare_ionisation_energy_eV": 3.97, "bare_electron_affinity_eV": 1.94}, "film": {"formula": "PtS", "space_group": "P4_2/mmc", "lattice_lengths_A": [3.476, 3.476, 6.121], "face": "(101)", "cells_in_the_ending": 1, "outer_planes_before_relaxing": "S, Pt₂ at 0.8 Å, S at 1.5 Å", "on_the_relaxed_bare_face": "each element's outermost atom lies at a depth of 0.0 Å for S and 0.7 Å for Pt", "note": "The lattice lengths are the unstrained crystal's, and the bare levels the strained film's.", "hse06_gap_eV": 1.57, "r2scan_rvv10_gap_without_spin_orbit_coupling_eV": 0.8, "spin_orbit_coupling_included": true, "bare_ionisation_energy_eV": 6.03, "bare_electron_affinity_eV": 4.46}, "fit": "4 cells of PtS(101) on 5 of Ca₄P₂O(001), with [12-1] along [2-10], in 100.5 Å² and 233 atoms; the film is strained by +1.9% and +0.7% in the plane and −1.3% along its normal", "values": {"valence_offset_eV": 0.28, "conduction_offset_eV": -0.19, "work_of_separation_J_per_m2": 1.17, "shortest_distance_across_A": 2.23, "interface_dipole_eV": 2.34, "alignment": "straddling (type I), with the lower conduction edge in PtS and the higher valence edge in PtS"}, "standard_errors": {}, "definitions": {"valence_offset_eV": "The film's valence edge less the substrate's.", "conduction_offset_eV": "The film's conduction edge less the substrate's.", "work_of_separation_J_per_m2": "The energy to part the interface into two relaxed slabs, with the film still strained.", "shortest_distance_across_A": "The shortest distance between an atom of the substrate and one of the film.", "interface_dipole_eV": "How far joining raises the film's levels against the substrate's, from where a common vacuum level puts them."}, "search": ["the learned potential PET-MAD, with D3's dispersion, relaxed 32 placings, and has a work of separation of 1.57 J/m² for this one", "Ca₄P₂O ends, before relaxing and in one cell of its face, in Ca, P at 0.6 Å, Ca₂O at 2.6 Å", "PtS ends, before relaxing and in one cell of its face, in S, Pt₂ at 0.8 Å, S at 1.5 Å"], "other_endings": [], "bonding": "shortest distance across 2.23 Å (S–P, the film's atom first); contacts within 1.17 times their covalent radii and 0.7 Å of both atoms' shortest: S–P 1.0 per nm² at 2.23 Å, Pt–P 4.0 per nm² at 2.51–2.64 Å, S–Ca 9.0 per nm² at 2.58–3.26 Å, Pt–Ca 11.9 per nm² at 2.75–3.58 Å", "structure": {"cell_A": [[4.483, 8.966, 0.0], [-8.966, 4.483, 0.0], [0.0, 0.0, 57.6]], "symbols": "Ca P Ca Ca O P Ca Ca P Ca Ca O P Ca Ca P Ca Ca O P Ca Ca P Ca Ca O P Ca Ca P Ca Ca O P Ca Ca P Ca Ca O P Ca Ca P Ca Ca O P Ca Ca P Ca Ca O P Ca Ca P Ca Ca O P Ca Ca P Ca Ca O P Ca Ca P Ca Ca O P Ca Ca P Ca Ca O P Ca Ca P Ca Ca O P Ca Ca P Ca Ca O P Ca Ca P Ca Ca O P Ca S Pt Pt S S Pt Pt S S Pt Pt S S Pt Pt S S Pt Pt S S Pt Pt S S Pt Pt S S Pt Pt S S Pt Pt S S Pt Pt S S Pt Pt S S Pt Pt S S Pt Pt S S Pt Pt S S Pt Pt S S Pt Pt S S Pt Pt S S Pt Pt S S Pt Pt S S Pt Pt S S Pt Pt S S Pt Pt S S Pt Pt S S Pt Pt S S Pt Pt S S Pt Pt S S Pt Pt S S Pt Pt S S Pt Pt S S Pt Pt S S Pt Pt S S Pt Pt S", "substrate_atoms": 105, "positions_from_the_learned_potential_A": [[-4.48, 4.49, 6.9], [-2.25, 6.72, 7.35], [-2.24, 4.48, 9.41], [-4.49, 6.72, 9.41], [-4.48, 4.48, 9.37], [-2.24, 6.72, 11.47], [-0.0, 8.97, 12.03], [-2.24, 6.72, 14.33], [-4.48, 4.48, 14.89], [-4.48, 6.72, 16.93], [-2.24, 4.48, 16.93], [-2.24, 6.72, 16.93], [-4.48, 4.48, 18.97], [-2.24, 6.72, 19.53], [-4.48, 4.48, 21.84], [-2.24, 6.72, 22.4], [-2.16, 4.5, 24.38], [-4.53, 6.72, 24.43], [-4.5, 4.51, 24.47], [-1.8, 6.86, 26.6], [0.06, 9.23, 26.8], [-4.48, 8.97, 6.9], [-2.25, 11.21, 7.35], [-2.24, 8.96, 9.41], [-4.49, 11.21, 9.41], [-4.48, 8.96, 9.37], [-2.24, 11.21, 11.47], [-4.48, 4.48, 12.03], [-2.24, 11.21, 14.33], [-4.48, 8.97, 14.89], [-4.48, 11.21, 16.93], [-2.24, 8.97, 16.93], [-2.24, 11.21, 16.93], [-4.48, 8.97, 18.97], [-2.24, 11.21, 19.53], [-4.48, 8.97, 21.84], [-2.24, 11.21, 22.4], [-2.22, 8.94, 24.39], [-4.56, 11.15, 24.47], [-4.51, 8.9, 24.87], [-2.17, 11.15, 26.54], [-4.42, 3.98, 26.8], [0.0, 0.01, 6.9], [-6.73, 6.72, 7.35], [-6.73, 4.48, 9.41], [-0.0, 2.24, 9.41], [4.48, 8.96, 9.37], [-6.72, 6.72, 11.47], [-4.48, 8.97, 12.03], [-6.72, 6.72, 14.33], [0.0, 0.0, 14.89], [0.0, 2.24, 16.93], [-6.72, 4.48, 16.93], [-6.72, 6.72, 16.93], [0.0, 0.0, 18.97], [-6.72, 6.72, 19.53], [-8.97, 4.48, 21.84], [-6.72, 6.72, 22.4], [-6.8, 4.46, 24.58], [0.0, 2.24, 24.4], [-4.5, 13.39, 24.3], [-7.37, 6.34, 26.96], [-3.72, 8.96, 27.16], [0.0, 4.49, 6.9], [2.24, 6.72, 7.35], [2.24, 4.48, 9.41], [-0.0, 6.72, 9.41], [-0.0, 4.48, 9.37], [2.24, 6.72, 11.47], [4.48, 8.97, 12.03], [2.24, 6.72, 14.33], [0.0, 4.48, 14.89], [0.0, 6.72, 16.93], [-6.72, 8.97, 16.93], [2.24, 6.72, 16.93], [0.0, 4.48, 18.97], [2.24, 6.72, 19.53], [0.0, 4.48, 21.84], [2.24, 6.72, 22.4], [2.16, 4.34, 25.38], [0.07, 6.69, 24.38], [0.1, 4.46, 24.34], [2.11, 7.06, 26.3], [4.05, 9.0, 27.06], [0.0, 8.97, 6.9], [-2.25, 2.24, 7.35], [2.24, 8.96, 9.41], [-0.0, 11.21, 9.41], [-0.0, 8.96, 9.37], [-2.24, 2.24, 11.47], [-0.0, 4.48, 12.03], [-2.24, 2.24, 14.33], [0.0, 8.97, 14.89], [-4.48, 2.24, 16.93], [2.24, 8.97, 16.93], [-2.24, 2.24, 16.93], [0.0, 8.97, 18.97], [-2.24, 2.24, 19.53], [0.0, 8.97, 21.84], [-2.24, 2.24, 22.4], [2.23, 9.04, 24.23], [-4.47, 2.25, 24.2], [-0.02, 8.99, 24.22], [-2.26, 2.24, 26.08], [-0.91, 4.29, 27.54], [-1.72, 10.22, 50.7], [-2.41, 8.12, 49.96], [0.3, 10.89, 49.94], [-4.28, 9.37, 49.35], [-0.07, 10.77, 47.74], [-0.78, 8.66, 47.06], [-4.7, 9.22, 47.07], [-2.61, 9.92, 46.35], [-2.89, 2.35, 44.81], [0.89, 9.21, 44.09], [-3.04, 9.78, 44.09], [-0.94, 10.47, 43.37], [-3.49, 9.62, 41.82], [-4.2, 7.51, 41.1], [-1.4, 10.32, 41.1], [-3.78, 2.05, 40.38], [-1.85, 10.17, 38.84], [-2.56, 8.06, 38.12], [0.24, 10.87, 38.12], [-4.39, 9.32, 37.4], [-0.21, 10.71, 35.85], [-0.92, 8.61, 35.13], [-4.84, 9.17, 35.13], [-2.75, 9.87, 34.41], [-3.01, 2.28, 32.86], [0.75, 9.18, 32.04], [-3.19, 9.79, 32.17], [-1.11, 10.46, 31.38], [-3.69, 9.75, 29.94], [-4.38, 7.57, 29.49], [-1.69, 10.62, 29.09], [-4.0, 2.13, 28.75], [-0.6, 6.86, 50.7], [-1.29, 4.76, 49.96], [1.42, 7.53, 49.94], [-3.16, 6.01, 49.35], [1.05, 7.4, 47.74], [0.34, 5.3, 47.06], [-3.58, 5.86, 47.07], [-1.49, 6.56, 46.35], [2.72, 7.95, 44.81], [2.01, 5.85, 44.09], [-1.92, 6.41, 44.09], [0.18, 7.11, 43.37], [-2.37, 6.26, 41.82], [-3.08, 4.15, 41.1], [-0.28, 6.96, 41.1], [1.82, 7.66, 40.38], [-0.73, 6.8, 38.84], [-1.44, 4.7, 38.12], [1.36, 7.51, 38.12], [-3.26, 5.96, 37.4], [0.91, 7.35, 35.85], [0.2, 5.25, 35.13], [-3.72, 5.81, 35.13], [-1.63, 6.51, 34.41], [2.55, 7.92, 32.85], [1.87, 5.83, 32.05], [-2.01, 6.41, 32.16], [0.05, 7.08, 31.27], [-2.51, 6.31, 29.98], [-3.2, 4.15, 29.57], [-0.61, 6.96, 28.93], [1.58, 7.47, 28.38], [0.52, 3.5, 50.7], [-0.17, 1.4, 49.96], [-6.43, 8.65, 49.94], [-2.04, 2.65, 49.35], [-6.8, 8.52, 47.74], [-7.51, 6.42, 47.06], [-2.46, 2.5, 47.07], [-0.37, 3.2, 46.35], [-5.13, 9.07, 44.81], [-5.84, 6.97, 44.09], [-0.79, 3.05, 44.09], [1.3, 3.75, 43.37], [-1.25, 2.9, 41.82], [2.53, 9.76, 41.1], [0.85, 3.6, 41.1], [-6.03, 8.78, 40.38], [0.39, 3.44, 38.84], [-0.32, 1.34, 38.12], [-6.48, 8.63, 38.12], [-2.14, 2.6, 37.4], [-6.93, 8.47, 35.85], [-7.64, 6.37, 35.13], [-2.6, 2.45, 35.13], [-0.5, 3.14, 34.41], [-5.29, 9.06, 32.87], [-5.97, 6.94, 32.15], [-0.89, 2.96, 32.15], [1.17, 3.71, 31.38], [-1.28, 2.69, 29.9], [2.25, 9.64, 29.32], [1.02, 3.13, 29.07], [-6.12, 8.78, 28.47], [-7.33, 4.62, 50.7], [-3.53, 11.49, 49.96], [-5.31, 5.29, 49.94], [3.57, 8.25, 49.35], [-5.68, 5.16, 47.74], [-1.9, 12.02, 47.06], [3.15, 8.1, 47.07], [-8.21, 4.32, 46.35], [-4.01, 5.71, 44.81], [-4.72, 3.61, 44.09], [-4.16, 13.14, 44.09], [-6.54, 4.87, 43.37], [-4.61, 12.98, 41.82], [-5.32, 10.88, 41.1], [-7.0, 4.72, 41.1], [-4.9, 5.41, 40.38], [-7.45, 4.56, 38.84], [-3.68, 11.42, 38.12], [-5.36, 5.27, 38.12], [3.46, 8.2, 37.4], [-5.81, 5.11, 35.85], [-2.04, 11.97, 35.13], [3.0, 8.05, 35.13], [-8.35, 4.27, 34.41], [-4.13, 5.68, 32.87], [-4.83, 3.57, 32.13], [-4.31, 13.12, 32.16], [-6.69, 4.8, 31.46], [4.2, 8.52, 29.88], [-5.56, 10.86, 29.33], [-7.12, 4.91, 29.15], [-4.97, 5.49, 28.81]], "relaxed_positions_A": [[-4.48, 4.49, 6.9], [-2.25, 6.72, 7.35], [-2.24, 4.48, 9.41], [-4.49, 6.72, 9.41], [-4.48, 4.48, 9.37], [-2.24, 6.72, 11.47], [0.0, 8.97, 12.03], [-2.24, 6.72, 14.33], [-4.48, 4.48, 14.89], [-4.48, 6.72, 16.93], [-2.24, 4.48, 16.93], [-2.24, 6.72, 16.93], [-4.48, 4.48, 18.97], [-2.24, 6.72, 19.53], [-4.48, 4.48, 21.84], [-2.24, 6.72, 22.4], [-2.16, 4.49, 24.39], [-4.5, 6.72, 24.41], [-4.5, 4.51, 24.48], [-1.82, 6.85, 26.6], [0.07, 9.2, 26.83], [-4.48, 8.97, 6.9], [-2.25, 11.21, 7.35], [-2.24, 8.96, 9.41], [-4.49, 11.21, 9.41], [-4.48, 8.96, 9.37], [-2.24, 11.21, 11.47], [-4.48, 4.48, 12.03], [-2.24, 11.21, 14.33], [-4.48, 8.97, 14.89], [-4.48, 11.21, 16.93], [-2.24, 8.97, 16.93], [-2.24, 11.21, 16.93], [-4.48, 8.97, 18.97], [-2.24, 11.21, 19.53], [-4.48, 8.97, 21.84], [-2.24, 11.21, 22.4], [-2.21, 8.95, 24.38], [-4.56, 11.16, 24.47], [-4.51, 8.9, 24.83], [-2.16, 11.14, 26.53], [-4.43, 3.96, 26.83], [0.0, 0.01, 6.9], [-6.73, 6.72, 7.35], [-6.73, 4.48, 9.41], [-0.0, 2.24, 9.41], [4.48, 8.96, 9.37], [-6.72, 6.72, 11.47], [-4.48, 8.97, 12.03], [-6.72, 6.72, 14.33], [0.0, 0.0, 14.89], [0.0, 2.24, 16.93], [-6.72, 4.48, 16.93], [-6.72, 6.72, 16.93], [0.0, 0.0, 18.97], [-6.72, 6.72, 19.53], [-8.97, 4.48, 21.84], [-6.72, 6.72, 22.4], [-6.8, 4.45, 24.56], [-0.01, 2.23, 24.39], [-4.49, 13.39, 24.23], [-7.39, 6.35, 26.97], [-3.75, 8.97, 27.16], [0.0, 4.49, 6.9], [2.24, 6.72, 7.35], [2.24, 4.48, 9.41], [-0.0, 6.72, 9.41], [-0.0, 4.48, 9.37], [2.24, 6.72, 11.47], [4.48, 8.97, 12.03], [2.24, 6.72, 14.33], [0.0, 4.48, 14.89], [0.0, 6.72, 16.93], [-6.72, 8.97, 16.93], [2.24, 6.72, 16.93], [0.0, 4.48, 18.97], [2.24, 6.72, 19.53], [0.0, 4.48, 21.84], [2.24, 6.72, 22.4], [2.16, 4.35, 25.31], [0.07, 6.7, 24.37], [0.1, 4.46, 24.29], [2.13, 7.05, 26.3], [3.99, 9.06, 27.14], [0.0, 8.97, 6.9], [-2.25, 2.24, 7.35], [2.24, 8.96, 9.41], [-0.0, 11.21, 9.41], [-0.0, 8.96, 9.37], [-2.24, 2.24, 11.47], [0.0, 4.48, 12.03], [-2.24, 2.24, 14.33], [0.0, 8.97, 14.89], [-4.48, 2.24, 16.93], [2.24, 8.97, 16.93], [-2.24, 2.24, 16.93], [0.0, 8.97, 18.97], [-2.24, 2.24, 19.53], [0.0, 8.97, 21.84], [-2.24, 2.24, 22.4], [2.24, 9.04, 24.23], [-4.47, 2.25, 24.22], [-0.02, 8.99, 24.2], [-2.26, 2.23, 26.09], [-0.97, 4.32, 27.61], [-1.71, 10.24, 50.76], [-2.39, 8.14, 50.03], [0.31, 10.91, 50.01], [-4.26, 9.39, 49.42], [-0.06, 10.78, 47.8], [-0.77, 8.68, 47.13], [-4.68, 9.24, 47.14], [-2.59, 9.94, 46.42], [-2.87, 2.37, 44.87], [0.9, 9.23, 44.15], [-3.02, 9.79, 44.15], [-0.92, 10.49, 43.43], [-3.47, 9.64, 41.89], [-4.18, 7.53, 41.17], [-1.38, 10.34, 41.17], [-3.77, 2.07, 40.45], [-1.83, 10.18, 38.9], [-2.54, 8.08, 38.18], [0.26, 10.89, 38.18], [-4.37, 9.34, 37.46], [-0.19, 10.73, 35.92], [-0.9, 8.63, 35.2], [-4.82, 9.19, 35.2], [-2.73, 9.89, 34.48], [-3.0, 2.29, 32.92], [0.75, 9.18, 32.11], [-3.18, 9.82, 32.21], [-1.11, 10.47, 31.41], [-3.68, 9.74, 29.99], [-4.4, 7.58, 29.51], [-1.71, 10.63, 29.09], [-4.0, 2.1, 28.8], [-0.59, 6.88, 50.76], [-1.27, 4.78, 50.03], [1.43, 7.55, 50.01], [-3.14, 6.03, 49.42], [1.06, 7.42, 47.8], [0.36, 5.32, 47.13], [-3.56, 5.88, 47.14], [-1.47, 6.58, 46.42], [2.73, 7.97, 44.87], [2.03, 5.86, 44.15], [-1.9, 6.43, 44.15], [0.2, 7.13, 43.43], [-2.35, 6.28, 41.89], [-3.06, 4.17, 41.17], [-0.26, 6.98, 41.17], [1.84, 7.67, 40.45], [-0.71, 6.82, 38.9], [-1.42, 4.72, 38.18], [1.38, 7.52, 38.18], [-3.25, 5.98, 37.46], [0.93, 7.37, 35.92], [0.22, 5.26, 35.2], [-3.7, 5.83, 35.2], [-1.61, 6.52, 34.48], [2.56, 7.93, 32.91], [1.87, 5.83, 32.12], [-2.01, 6.43, 32.21], [0.05, 7.09, 31.31], [-2.54, 6.31, 30.03], [-3.24, 4.15, 29.59], [-0.65, 6.98, 28.94], [1.56, 7.45, 28.42], [0.54, 3.51, 50.76], [-0.15, 1.42, 50.03], [-6.41, 8.67, 50.01], [-2.02, 2.66, 49.42], [-6.78, 8.54, 47.8], [-7.49, 6.44, 47.13], [-2.44, 2.52, 47.14], [-0.35, 3.21, 46.42], [-5.11, 9.09, 44.87], [-5.82, 6.99, 44.15], [-0.78, 3.07, 44.15], [1.32, 3.76, 43.43], [-1.23, 2.91, 41.89], [2.54, 9.77, 41.17], [0.86, 3.62, 41.17], [-6.01, 8.79, 40.45], [0.41, 3.46, 38.9], [-0.3, 1.35, 38.18], [-6.46, 8.65, 38.18], [-2.13, 2.62, 37.46], [-6.92, 8.49, 35.92], [-7.62, 6.38, 35.2], [-2.58, 2.47, 35.2], [-0.49, 3.16, 34.48], [-5.28, 9.07, 32.93], [-5.97, 6.94, 32.2], [-0.87, 2.96, 32.2], [1.18, 3.71, 31.41], [-1.29, 2.68, 29.96], [2.23, 9.61, 29.41], [1.01, 3.1, 29.08], [-6.14, 8.79, 28.49], [-7.31, 4.63, 50.76], [-3.51, 11.5, 50.03], [-5.29, 5.3, 50.01], [3.58, 8.27, 49.42], [-5.66, 5.18, 47.8], [-1.89, 12.04, 47.13], [3.16, 8.12, 47.14], [-8.2, 4.33, 46.42], [-3.99, 5.73, 44.87], [-4.7, 3.62, 44.15], [-4.14, 13.16, 44.15], [-6.53, 4.88, 43.43], [-4.59, 13.0, 41.89], [-5.3, 10.89, 41.17], [-6.98, 4.74, 41.17], [-4.89, 5.43, 40.45], [-7.44, 4.58, 38.9], [-3.66, 11.44, 38.18], [-5.34, 5.28, 38.18], [3.48, 8.22, 37.46], [-5.8, 5.13, 35.92], [-2.02, 11.99, 35.2], [3.02, 8.07, 35.2], [-8.33, 4.28, 34.48], [-4.13, 5.69, 32.93], [-4.83, 3.58, 32.2], [-4.29, 13.12, 32.22], [-6.68, 4.81, 31.49], [4.19, 8.49, 29.96], [-5.59, 10.84, 29.41], [-7.14, 4.9, 29.15], [-5.0, 5.5, 28.82]], "largest_force_eV_per_A": 0.03}, "notes_on_the_results": {"warnings": ["The crystals have begun to react or mix, and the values include that. These atoms have lost at least half of their shortest bonds to their own crystal, and are bonded to the other: 1 Ca of Ca₄P₂O (from O to Pt)."]}, "run_times": ["structure search with the learned potential PET-MAD and D3 (233 atoms): 500 s on 16 vCPUs (AMD EPYC).", "r²SCAN+rVV10 potentials and edges of a bulk crystal in our DFT code, 2 runs (4 to 7 atoms): 5 to 8 s each on 16 vCPUs (AMD EPYC, Intel Xeon).", "HSE06 band edges of a bulk crystal in our DFT code, 2 runs (4 to 7 atoms): 6 to 8 s each on 16 vCPUs (AMD EPYC, Intel Xeon).", "r²SCAN+rVV10 relaxation of a slab in our DFT code, 3 runs (105 to 233 atoms): 109 to 3,050 s each on 16 vCPUs (AMD EPYC, Intel Xeon).", "r²SCAN+rVV10 single point of a slab in our DFT code, 3 runs (105 to 233 atoms): 56 to 335 s each on 16 vCPUs (AMD EPYC, Intel Xeon)."]}